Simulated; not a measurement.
{"formula": "SnTaV3O12", "space_group": "R3c", "property": "Bader charges", "method": {"name": "r²SCAN, with Bader's analysis of the density", "program": "our DFT code", "known_error": "In our tests on over 100 crystals, our DFT code's and VASP's mean charges of an element differed by 0.01 e in the median, and by about 0.3 e at most, in perchlorates, where our DFT code's match a calculation with all the electrons."}, "notes": ["A Bader charge is not an oxidation state: in a salt it's usually smaller, and in an alloy it also counts how the atoms share the space.", "Our own script averages the atoms' charges, and gives any maximum of the density on a bond between two like atoms of a non-metal or metalloid to those atoms.", "The values leave out spin–orbit coupling.", "The remaining notes are on the crystal's structure and ground state.", "In our tests on thirteen oxides of pentavalent V, the gap in r²SCAN was from 13% narrower than the measured one to 30% wider, and more often wider."], "values": {"mean_charges_e": {"Sn": 2.73, "Ta": 3.11, "V": 2.33, "O": -1.07}, "mean_basin_volumes_Å3": {"Sn": 9.6, "Ta": 9.1, "V": 7.7, "O": 17.5}}, "structure": {"cell": {"a": 9.192, "c": 23.598}, "sites": [["Sn", "6a", 0, 0, 0.0003], ["Ta", "6a", 0, 0, 0.2175], ["V", "18b", 0.0515, 0.3867, 0.2743], ["O", "18b", 0.032, 0.1904, 0.2616], ["O", "18b", 0.0389, 0.1976, 0.5501], ["O", "18b", 0.171, 0.473, 0.6177], ["O", "18b", 0.1777, 0.4791, 0.3315]], "relaxed_in": "r²SCAN", "starting_structure": "a guess, made by putting other elements into another crystal's structure, and relaxing or resizing it with learned potentials"}, "ground_state": {"method": "r²SCAN", "program": "our DFT code", "energy_above_hull_meV_per_atom": 0, "magnetic_order": "none"}, "notes_on_the_results": {"notes": ["The basins leave out 13% of the cell, where the density is under 0.001 electrons per bohr³."]}, "run_times": {"this_property": ["Our DFT code, r²SCAN single point with Bader charges (34 atoms, 4×4×4 k-mesh): 20 s on 16 vCPUs (AMD EPYC)."]}}